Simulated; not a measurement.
{"formula": "Zr3TaRu4", "space_group": "R-3m", "property": "orbital make-up of the electronic states", "method": {"name": "r²SCAN, with Löwdin's projections of the states", "program": "our DFT code", "known_error": "In our tests on 61 crystals, our DFT code and VASP agreed within 0.05 eV on a centre and 1 point on a share nine times in ten, but another choice of orbitals often changes a share by 10 to 60% of itself, and typically moves a centre by 0.1 eV, or by 0.3 for an early metal's d and 0.7 for a metal's p."}, "notes": ["Our DFT code projects the states on free atoms' orbitals, made orthogonal by Löwdin's method, and our own script averages over energy, so counts and shares are approximate.", "A shell's centre is the mean energy of the middle 80% of its filled states, over all its element's atoms, and its marks are the means around their 10% and 90% points. Its count includes its share of the bonds, so a formally empty shell has one too.", "Energies are from the Fermi level, and states are counted down to −12 eV, or −17 for Zr 4d and Ta 5d. A shell may have gaps between its marks, so its centre is a mean and needn't be a level. Weight in a distant band can pull a mark far out, and the centre too.", "Densities of states are of both spins, and are converged to about 5%, except beside narrow peaks and in dips. Those at the Fermi level are averaged over about 0.1 eV, so beside a steep edge they take in its tail.", "The rest of the states lies in shells that aren't named, such as most elements' outer s, or in no orbital, as between the atoms. Most metals' empty p shells aren't projected on, so their neighbours' counts and shares take in part of that weight.", "These states are calculated without spin–orbit coupling, which would split Ta 5d."], "structure": {"cell": {"a": 4.565, "c": 22.405}, "sites": [["Zr", "3a", 0, 0, 0], ["Zr", "6c", 0, 0, 0.2489], ["Ta", "3b", 0, 0, 0.5], ["Ru", "6c", 0, 0, 0.1268], ["Ru", "6c", 0, 0, 0.3771]], "relaxed_in": "r²SCAN", "starting_structure": "a guess, made by putting other elements into another crystal's structure, and relaxing or resizing it with learned potentials"}, "values": {"filled_shells": {"Zr 4d": {"electrons_per_atom": 2.9, "centre_eV": -3.3, "lower_mark_eV": -5.0, "upper_mark_eV": -1.2}, "Ta 5d": {"electrons_per_atom": 3.7, "centre_eV": -3.47, "lower_mark_eV": -5.0, "upper_mark_eV": -1.2}, "Ru 4d": {"electrons_per_atom": 7.4, "centre_eV": -3.22, "lower_mark_eV": -4.8, "upper_mark_eV": -1.8}}, "states_at_the_fermi_level_per_eV_per_atom": 0.47, "mean_states_per_eV_per_atom_in_ranges_from_the_fermi_level": {"−1.5 to 0 eV": 0.3, "−0.3 to 0 eV": 0.36, "0 to 0.3 eV": 0.71, "0 to 1.5 eV": 1.25}, "shares_at_the_fermi_level_percent": {"Ru 4d": 55, "Zr 4d": 24, "Ta 5d": 14, "the rest": 7}, "states_at_the_fermi_level_per_eV_per_atom_of_its_element": {"Zr 4d": 0.3, "Ta 5d": 0.52, "Ru 4d": 0.52}}, "ground_state": {"method": "r²SCAN", "program": "our DFT code", "energy_above_hull_meV_per_atom": 20, "magnetic_order": "none"}, "notes_on_the_results": {"notes": ["Within 1.5 eV of the Fermi level the density of states, per eV and atom and averaged over about 0.1 eV, is highest (1.54) at +1.00 eV. Within 1.5 eV of the Fermi level it is lowest (0.15) at −0.45 eV."]}, "run_times": {"this_property": ["Our DFT code, r²SCAN single point with density of states (8 atoms, 9×9×9 k-mesh, 17×17×17 k-mesh for the density of states): 27 s on 16 vCPUs (AMD EPYC)."]}}